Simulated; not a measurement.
{"film": "amorphous In–Ga–Zn oxide (In:Ga:Zn = 3:1:1)", "defect": "one F in place of an O", "series": "F atoms in place of O in amorphous In–Ga–Zn oxide (In:Ga:Zn = 3:1:1), from site to site", "method": "Plane-wave PAW DFT in our DFT code, at the one k-point (¼, ¼, ¼) and at the film's own fixed lattice. r²SCAN found the structures, with the middle of a smooth cutoff at 330 eV in the searches and then at 540 eV. HSE06, DD-PBE0 and HISS are single points at those structures, at 510 eV. DD-PBE0 has 1/ε∞ = 0.26 of exact exchange, by the film's calculated ε∞, and HISS is a double range-separated hybrid. An even number of electrons was relaxed without spin, and then tested for a lower magnetic state in r²SCAN, but not in the hybrids. \"HSE06, relaxed\" is no single point, but has each structure converged again in HSE06. At each charge DFT relaxed starting structures about the site. Where a first round of those gave a form of the wanted sort, with an even number of electrons, a learned potential proposed more. The lowest form of that sort was taken, which needn't be the lowest in the cell. Where hops were searched, it then settled, step by step, into any lower minimum that it reaches with its charge kept, either over less than 0.2 eV or, if that minimum is no hop away, by a way no higher than its lowest hop. The film wasn't annealed about it. At +1 it's the ion F⁻ at the chosen O's site, or within 2.5 Å of it. At −1, r²SCAN searched for a form that traps two further electrons on metals, of which one lies within 4.2 Å of that site or of the ion. Where there is none, or the level (+1/−1) lies over the conduction edge, it's a shallow donor as far as this search shows, and any such trap is at most metastable. Its starts had the ion at or beside its site, so that form and level are for an ion that has had no time to diffuse away. Parting into a neutral vacancy and a distant ion is often lower, and is estimated apart, where both were calculated. That adds the vacancy's formation energy to that of the added ion that is its cell's lowest in r²SCAN, with no interaction or barrier. Charge 0 wasn't searched, since all three traps of one electron that we tested gave it to the band in a larger cell. A hop moves the defect by over 1.5 Å, or changes which anions are bonded to each other. It keeps its charge all the way, and in r²SCAN has a barrier back of at least 0.15 eV. Ways on which the charge leaves for a band weren't aimed at, and don't count. A move of under 2.5 Å counts only if the ion both loses a metal and gains one. Changing places with an O was hardly searched. A hop may only cross the void that it's in, and leaving that can take several times as much, so the lowest doesn't show how mobile it is. Its hops were aimed at places between the film's atoms. Most leave its own site vacant, though an O may move in. Those by way of a second vacancy, which may be far lower, weren't searched. A hop's barrier is r²SCAN's highest saddle over the start, with no zero-point energy or correction for images. Where it has several, those within 0.1 eV of that one were tested too, and some lower ones, as where its prefactor is large. Its rate adds the waiting time over any of them that lengthens the wait by a quarter or more in some method. An untested one may still be the slowest. A rate is along that one way, and counts no time in any minimum but the start. A hop's end may fall further. A single hop may be undone, so these aren't the activation energies of diffusion. Climbing-image nudged elastic bands (NEBs) ran towards the likeliest neighbouring minima. A saddle was sought at each hump, and any that converged was relaxed down both sides, until saddles, or NEBs with no hump, joined the two ends, or a few rounds had run. The lowest hops found are given, with each sort of end in turn. Rates are from harmonic transition-state theory with quantum modes and no thermal expansion, times Skodje and Truhlar's tunnelling factor for a parabolic barrier. A prefactor is one saddle's rate divided by exp(−barrier/kT), so it includes the zero-point energy, which the barrier leaves out. Every method's rate has r²SCAN's prefactor, in which any other mode within 15 cm⁻¹ of zero counts as 15. The modes are the whole cell's, at the lower cutoff. Structures and charges are r²SCAN's. A way that was still unjoined after a few rounds of NEBs was dropped, unless those put it under every joined hop, in which case more were run. In, Ga and Zn count as bonded to O, F or N within 2.65, 2.35 and 2.5 Å, and to Cl within 0.35 more. Two anions are bonded within 2.1 Å, or 2.3 with Cl. A metal's count of O leaves out an added O₂. Its bond to O is broken or made if it passes that length by 0.15 Å on both sides.", "film's_making": "The film is modelled by 8 cubic, periodic and stoichiometric cells of 168 atoms, with no surface and no hydrogen of their own. A learned potential cooled each from a melt, at 10 K/ps from 1,900 to 700 K, at no pressure. r²SCAN relaxed the cells to zero pressure, though a cube keeps a shear stress of about 1 GPa, and aged them: it put a vacancy (neutral, and +2) or a proton at each O, or a hydride beside each metal atom, relaxed, undid that and relaxed again, and kept any form that was over 0.04 eV lower with no O–O or metal–metal bond. A wider search can still find lower ones. A sputtered or ALD film isn't made so, and its structure may differ.", "known_errors": "At 14 sites of seven such defects in two compositions, r²SCAN's search was repeated with about twice the starts and paths. Two, of F and Cl in an O's place, found lower starts and hadn't ended. Of the others' 14 lowest barriers, eight stayed within 0.05 eV, and six fell, by 3 to 23%, so a lower hop is often missed. Converged again in cells four times as large, in r²SCAN at the lower cutoff, 13 barriers moved by 0.06 eV (root mean square; 4% of their mean), and one of them by about 20%. Another, which moves 26 atoms, didn't converge there. At the same structures, 94 r²SCAN barriers, none of them O₂'s, differed in VASP by 0.05 eV (root mean square; 4% of their mean), and the oxide ion's by 9%. Against the RPA at the same structures, 131 barriers of F, Cl, N₂ and the oxide ion differed by 8% in r²SCAN, 4% in HSE06, 5% in DD-PBE0 and 14% in HISS (root mean squares, over their mean of 1.3 eV). These defects' prefactors weren't tested, and nor was the harmonic approximation.", "lab_check": "We know of no measured barrier or rate that is surely this defect's, so these values are unchecked.", "cell": {"atoms": "In42 Ga14 Zn14 O98", "side_Å": 13.01, "film's_density_g/cm³": 6.27}, "site": "cell 4, site 144 (InZn3), an O that was chosen at random, apart from its cell's others", "charges": [{"charge": "+1", "start": {"it_is": "a fluoride ion", "its_anions": [{"atom": "F", "its_metals_(and_how_many_O_each_has)": "Zn at 2.03 Å (3 O), In at 2.18 Å (4 O), Zn at 2.29 Å (4 O)", "Bader_charge_e": -0.79}]}, "search": "18 relaxations at neighbouring places, 19 NEBs and 22 saddles, some of which may be the same", "hops": [{"hop": "F moves to another place", "its_move_Å": 2.32, "its_metals": {"kept": "Zn2", "lost": "In", "gained": "Zn"}, "from_its_site_at_the_start_and_the_end_Å": [0.2, 2.4], "an_O_ends_within_1_Å_of_where_it_was": true, "saddles_on_the_way": 1, "film's_change": {"furthest_move": "O by 2.59 Å", "move_over_0.5_Å": "3 O, 1 F and 2 Zn", "bonds_broken": "1 In–O and 1 Zn–O", "bonds_made": "1 In–O and 2 Zn–O"}, "saddle": {"its_unstable_mode_moves_most": "O", "its_anions": [{"atom": "F", "its_metals_(and_how_many_O_each_has)": "Zn at 2.08 Å (4 O), In at 2.47 Å (5 O), In at 2.48 Å (6 O)", "Bader_charge_e": -0.81}], "moving_O's_metals": "Zn at 1.85 Å (4 O), Zn at 1.97 Å (4 O), Zn at 2.05 Å (5 O), Zn at 2.40 Å (4 O)", "atoms_within_3.5_Å_of_the_moving_O_xyz": "O 0.00 0.00 0.00; Zn 0.28 -0.40 1.78; Zn 0.03 1.96 0.18; Zn 1.02 -1.25 -1.26; Zn -1.75 -1.27 -1.03; O -0.56 -0.63 -2.51; F -0.79 -2.55 0.29; Zn -0.78 1.28 -2.41; O -1.54 2.27 -0.95; O 1.47 2.36 -1.15; O 0.79 -2.13 2.44; O 2.02 -2.67 -0.28; O -0.95 0.18 3.26; O 0.08 2.82 1.94; O 1.88 0.45 2.85", "imaginary_wavenumber_cm⁻¹": 69}, "end": {"it_is": "a fluoride ion", "its_anions": [{"atom": "F", "its_metals_(and_how_many_O_each_has)": "Zn at 1.99 Å (4 O), Zn at 2.11 Å (4 O), Zn at 2.28 Å (4 O)", "Bader_charge_e": -0.8}]}, "end_over_the_start_eV": {"r²SCAN": 1.11, "HSE06": 1.27, "DD-PBE0": 1.29, "HISS": 1.52, "HSE06, relaxed": 1.27}, "barrier_eV": {"r²SCAN": 1.98, "HSE06": 2.17, "DD-PBE0": 2.19, "HISS": 2.48}, "barrier's_range_across_methods": {"eV": 0.5, "percent_of_their_mean": 23}, "zero-point_change_eV": -0.07, "rates": {"100 °C": {"prefactor_THz": 370.0, "log10_of_the_rate_per_second": {"r²SCAN": -12.1, "HSE06": -14.8, "DD-PBE0": -15.0, "HISS": -18.9}, "range_in_decades": 6.8}, "250 °C": {"prefactor_THz": 290.0, "log10_of_the_rate_per_second": {"r²SCAN": -4.6, "HSE06": -6.5, "DD-PBE0": -6.6, "HISS": -9.4}, "range_in_decades": 4.8}, "400 °C": {"prefactor_THz": 260.0, "log10_of_the_rate_per_second": {"r²SCAN": -0.4, "HSE06": -1.9, "DD-PBE0": -2.0, "HISS": -4.1}, "range_in_decades": 3.8}}, "notes": ["At the saddle, a run in relaxed HSE06 failed."]}], "barriers_of_the_other_hops_that_were_found,_in_r²SCAN_at_the_lower_cutoff_eV": [2.02, 2.09, 3.17], "notes": ["r²SCAN's search also met a minimum 0.17 eV under the start, with the defect 3.1 Å away and 4 of the atoms moved by over 0.5 Å."]}], "note_on_the_runs": "A run of rough relaxations has up to four, with the time of all and the steps of the longest.", "run_times": ["rough r²SCAN relaxations of a search, in our DFT code, 5 runs (168 atoms): 558 to 1,124 s each on 4 vCPUs (AMD EPYC, Intel Xeon).", "rough r²SCAN bands, with their saddles and descents, in our DFT code, 19 runs (168 atoms): 223 to 5,906 s each on 4 vCPUs (AMD EPYC, Intel Xeon).", "r²SCAN saddle search and single point, in our DFT code (168 atoms): 208 s on 8 vCPUs (AMD EPYC).", "single points in HSE06, DD-PBE0, HISS, with the search for lower states, in our DFT code, 2 runs (168 atoms): 44 to 50 s each on one H100.", "r²SCAN relaxation and single point, in our DFT code (168 atoms): 170 s on 8 vCPUs (AMD EPYC).", "HSE06 relaxation and single point, in our DFT code (168 atoms): 32 s on one H100.", "the whole cell's rough r²SCAN force constants, by finite differences, in our DFT code, 2 runs (168 atoms): 217 to 221 s each on one H100."]}